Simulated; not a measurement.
{"title": "Diffusion of He through IrSi, as an interstitial", "series": ["He in silicides, between the sites", "Light impurities in IrSi, between the sites"], "method": "Plane-wave PAW DFT in VASP 6.6.1, in a neutral periodic cell of the ideal crystal, of fixed size, with no spin–orbit coupling. The supercells have no spin, though PBEsol tested the guest's main structures for a moment. The learned potentials PET-MAD-S 1.6 and PET-OMAD-S 1.0 proposed structures and shaped the optimiser's steps, and give none of the values. r²SCAN relaxed them with quicker settings: a coarse 2×2×2 k-mesh, a smearing of 0.2 eV, a cutoff of 400 eV, and softer PAW datasets, some with fewer semicore shells. Those also gave the guest's force constants, by central differences with the host held still. Its final energies are single points at 500 eV, with the recommended or harder datasets, on a 5×5×5 mesh in the coarse mesh's density (Harris's energy), extrapolated from a smearing of 0.1 eV to none. For those each structure was given any symmetry that it had within 0.1 Å, and stretched to those datasets' lattice, which was relaxed at 800 eV. r²SCAN+rVV10, PBEsol and RPBE gave single points at those structures on the coarse mesh, stretched to each one's own lattice (for r²SCAN+rVV10 only to first order, by the pressure), and take r²SCAN's correction for the mesh and its force constants. Each relaxed its own gases and elements.", "search": "Between them the potentials found 19 forms and tried 80 paths. r²SCAN's runs on those that could matter numbered 63 for single points, 6 for relaxations and 11 for searches for saddles. Each new saddle that converged was followed down to its ends. Twenty random cases were searched again, harder and from another seed but with the same potentials. They gave no path that was over 0.02 eV (1%) lower. The guest may push out a host atom that stays near, but the crystal has no other defect. In a real film, grain boundaries are often much faster than the lattice.", "definitions": "A migration barrier is the highest saddle of the lowest path found on which the guest can travel without end in those directions, over its lowest form. Directions are on the conventional cell's three axes. The diffusivity is a lone interstitial's, from harmonic transition-state theory for each hop found, summed over the crystal's network of them. It counts only the guest's own vibrations, and leaves out the host's, tunnelling, recrossing, expansion, melting and changes of phase. The theory fails where a barrier is under a few kT, and an error of 0.1 eV is 0.75 decades at 400 °C. The activation energy and D₀ are those of the tangent to ln D against 1/kT. The permeability is the interstitials' steady flux times a film's thickness, with 1 bar of each named gas on one side and no guest on the other. It assumes a dilute solution, surfaces in equilibrium with the gases, and that no compound of the guest forms, so under a reactive gas it's only a coefficient, to be scaled down to the guest's real activity. A relaxation volume is the defect's swelling of the crystal at a fixed shape: the rise in the cell's pressure times its volume, over the bulk modulus for an even scaling of the perfect crystal. A free crystal's can differ much where the crystal is anisotropic or its atoms shift under pressure, and a small one even in sign. The strain energy is roughly what the even swelling would release, and hasn't been taken off.", "known_errors": "We found no sound measurement for this sort of guest and host, so these values are unchecked. In tests, a still finer mesh moved barriers by up to 0.04 eV (3%) in eight cases, harder datasets at 600 eV by up to 0.01 eV (1%) in six, and a self-consistent density by as much in five. The fine mesh's own correction can be 0.2 eV (about 10%), so the path that the coarse one chose may not be quite the lowest. The cell's size wasn't tested. Relaxation volumes come from the coarse mesh, and were up to 12% off for five interstitials, and probably about 20% for copper's vacancy, though one doubtful test gave 50%. A hop that seemed to lie well under the highest had only one single point, which can miss its top.", "doubts": ["Some of these results are doubtful; see the notes after them."], "host": {"name": "IrSi", "structure": "MnP type", "space_group": "Pnma (62)", "r²SCAN lattice constants, Å": [5.548, 3.262, 6.273], "r²SCAN bulk modulus, under a uniform stretch with no relaxation, GPa": 263, "supercell": "96 sites, about 12 Å or more from their images", "formation energy, eV per atom": {"r²SCAN": -0.74, "r²SCAN+rVV10": -0.74, "PBEsol": -0.74, "RPBE": -0.68}, "r²SCAN mean Bader charges, e": {"Ir": -1.24, "Si": 1.24}}, "traps": "In r²SCAN, the Ir vacancy binds this guest by 1.91 eV. In r²SCAN, the Si vacancy binds this guest by 1.96 eV. With vacancies in equilibrium, r²SCAN has at most about 10^-1 of the guests as interstitials at 400 °C. So a measured diffusivity would be that much lower, unless the guest moves faster with vacancies, which wasn't calculated. Such traps lower the effective diffusivity, but not the steady permeation by interstitials.", "values": {"migration barrier along [0 1 0], eV": {"static": {"r²SCAN": 1.03, "r²SCAN+rVV10": 1.08, "PBEsol": 1.07, "RPBE": 0.93}, "with zero-point energies": {"r²SCAN": 0.97, "r²SCAN+rVV10": 1.02, "PBEsol": 1.01, "RPBE": 0.87}}, "migration barrier within the (0 0 1) plane, eV": {"static": {"r²SCAN": 1.38, "r²SCAN+rVV10": 1.44, "PBEsol": 1.51, "RPBE": 1.28}, "with zero-point energies": {"r²SCAN": 1.34, "r²SCAN+rVV10": 1.4, "PBEsol": 1.47, "RPBE": 1.24}}, "migration barrier in all three dimensions, eV": {"static": {"r²SCAN": 1.57, "r²SCAN+rVV10": 1.65, "PBEsol": 1.74, "RPBE": 1.47}, "with zero-point energies": {"r²SCAN": 1.5, "r²SCAN+rVV10": 1.58, "PBEsol": 1.69, "RPBE": 1.4}}, "agreement": "r²SCAN, r²SCAN+rVV10, PBEsol and RPBE put the lowest static barrier from 0.93 to 1.08 eV, a spread of 15% of r²SCAN's value.", "diffusivity in the fastest direction": {"direction, in r²SCAN at 400 °C": "along [0 1 0]", "log₁₀ D, with D in m²/s": {"100 °C": {"r²SCAN": -19.3, "r²SCAN+rVV10": -20.1, "PBEsol": -20.1, "RPBE": -18.1}, "400 °C": {"r²SCAN": -13.3, "r²SCAN+rVV10": -13.7, "PBEsol": -13.7, "RPBE": -12.6}, "800 °C": {"r²SCAN": -10.4, "r²SCAN+rVV10": -10.7, "PBEsol": -10.8, "RPBE": -10.1}}, "activation energy at 400 °C, eV": {"r²SCAN": 1.01, "r²SCAN+rVV10": 1.07, "PBEsol": 1.06, "RPBE": 0.91}, "log₁₀ D₀ at 400 °C, with D₀ in m²/s": {"r²SCAN": -5.7, "r²SCAN+rVV10": -5.7, "PBEsol": -5.8, "RPBE": -5.8}}, "diffusivity in the slowest direction": {"direction, in r²SCAN at 400 °C": "along [0 0 1]", "log₁₀ D, with D in m²/s": {"100 °C": {"r²SCAN": -26.1, "r²SCAN+rVV10": -27.1, "PBEsol": -28.5, "RPBE": -24.7}, "400 °C": {"r²SCAN": -16.8, "r²SCAN+rVV10": -17.3, "PBEsol": -18.0, "RPBE": -16.0}, "800 °C": {"r²SCAN": -12.4, "r²SCAN+rVV10": -12.8, "PBEsol": -13.2, "RPBE": -12.0}}, "activation energy at 400 °C, eV": {"r²SCAN": 1.55, "r²SCAN+rVV10": 1.63, "PBEsol": 1.74, "RPBE": 1.45}, "log₁₀ D₀ at 400 °C, with D₀ in m²/s": {"r²SCAN": -5.2, "r²SCAN+rVV10": -5.1, "PBEsol": -5.0, "RPBE": -5.2}}, "log₁₀ of the permeability in the fastest direction, in atoms m⁻¹ s⁻¹": {"under He": {"100 °C": {"r²SCAN": -45.2, "r²SCAN+rVV10": -45.7, "PBEsol": -42.6, "RPBE": -43.9}, "400 °C": {"r²SCAN": -17.8, "r²SCAN+rVV10": -18.1, "PBEsol": -16.5, "RPBE": -17.2}, "800 °C": {"r²SCAN": -5.1, "r²SCAN+rVV10": -5.3, "PBEsol": -4.3, "RPBE": -4.7}}}}, "the lowest form, in r²SCAN": {"form": "The guest lies 1.93 Å from the nearest site, which is one of Si.", "guest's nearest atoms' distances, Å": {"Si": [2.07, 2.07, 2.19, 2.26], "Ir": [2.47, 2.47, 2.47, 2.52, 2.52]}, "guest's Bader charge, e": -0.14, "guest's Bader volume, Å³": 3.7, "quanta of the guest's vibrations, meV": [80, 95, 104], "relaxation volume, Å³": 4.8, "strain energy of the fixed cell, eV": 0.01, "atoms around the guest (x y z from it, Å)": "Si 0.28 1.76 -1.06; Si 0.28 -1.76 -1.06; Si -0.56 0.00 2.12; Si 2.25 0.00 -0.13; Ir -1.54 1.80 0.69; Ir -1.54 -1.80 0.69; Ir -1.54 0.00 -1.94; Ir 1.26 -1.78 1.25; Ir 1.26 1.78 1.25; Ir 1.23 0.00 -2.41; Si -3.20 0.00 -0.17"}, "the highest saddle for travel along [0 1 0], in r²SCAN": {"on a hop in which": "the guest moves 1.7 Å and an atom of Si moves 1.49 Å", "form": "The guest lies 1.37 Å from the nearest site, which is one of Si. Site with no atom of its own within 0.7 Å: Si (1.4 Å from the guest). An atom of Si (2.3 Å from the guest) lies off the sites, or shares one.", "guest's nearest atoms' distances, Å": {"Si": [2.26, 2.31, 2.4, 2.49], "Ir": [2.29, 2.39, 2.47, 2.77, 2.79, 2.81]}, "guest's Bader charge, e": -0.11, "guest's Bader volume, Å³": 4.3, "quanta of the guest's vibrations across the path, meV": [72, 89], "relaxation volume, Å³": 8.4, "strain energy of the fixed cell, eV": 0.04, "atoms around the guest (x y z from it, Å)": "Si 0.11 -1.10 -1.97; Ir -1.62 -1.27 1.01; Si 2.26 0.48 -0.03; Ir 1.28 -1.20 1.63; Si 0.21 2.27 -0.76; Ir -1.52 0.73 -1.81; Si -0.54 0.47 2.38; Ir 1.27 0.84 -2.32; Ir -1.56 2.13 0.91; Ir 1.23 2.08 1.45; Si -3.24 0.50 -0.02; Si 2.21 -2.65 -0.06"}, "the highest saddle for travel in all three dimensions, in r²SCAN": {"on a hop in which": "the guest moves 2.51 Å and an atom of Si moves 1.5 Å", "form": "The guest lies 1.32 Å from the nearest site, which is one of Si. Site with no atom of its own within 0.7 Å: Si (1.3 Å from the guest). An atom of Si (2.1 Å from the guest) lies off the sites, or shares one.", "guest's nearest atoms' distances, Å": {"Si": [2.07, 2.49], "Ir": [2.1, 2.32, 2.53, 2.66]}, "guest's Bader charge, e": -0.1, "guest's Bader volume, Å³": 4.3, "quanta of the guest's vibrations across the path, meV": [59, 88], "relaxation volume, Å³": 9.7, "strain energy of the fixed cell, eV": 0.06, "atoms around the guest (x y z from it, Å)": "Si -0.15 1.18 1.70; Ir -1.28 -1.63 -0.35; Ir 1.64 -1.61 0.32; Si 0.62 -1.40 -1.96; Ir -1.21 2.22 -0.17; Ir 1.64 2.06 0.40; Si 2.57 0.27 -0.98; Si 0.58 1.98 -1.83; Ir -1.16 0.35 -2.69; Si -2.85 0.31 -0.97; Si -2.15 -1.36 1.98; Si -0.14 -2.99 1.29; Ir 1.62 0.34 3.00"}, "path": {"about": "These hops can be repeated without end, with any steps between forms that differ by under 0.35 Å, which are taken to have no barrier and aren't listed. Energies here are r²SCAN's with the quicker settings, which can be 0.1 eV or more off, over form A, which is the lowest. A form with no energy wasn't fully relaxed in DFT, and its shape may be a learned potential's.", "forms": {"A": {"energy, eV": 0.0, "form": "The guest lies 1.93 Å from the nearest site, which is one of Si.", "guest's nearest atoms' distances, Å": {"Si": [2.07, 2.07, 2.19, 2.26], "Ir": [2.47, 2.47, 2.47, 2.52, 2.52]}}, "B": {"energy, eV": 0.9, "form": "The guest is on a site of Si, 0.53 Å from its centre. An atom of Si (2.1 Å from the guest) lies off the sites, or shares one.", "guest's nearest atoms' distances, Å": {"Si": [2.06], "Ir": [2.18, 2.31]}}}, "hops": [{"from": "A", "to": "B", "in which": "the guest moves 1.7 Å and an atom of Si moves 1.49 Å", "top, eV": 1.05}, {"from": "B", "to": "A", "in which": "the guest moves 1.7 Å and an atom of Si moves 1.49 Å", "top, eV": 1.05}]}, "notes_on_the_results": {"doubts": ["The hop that limits travel within the (0 0 1) plane has no final energy, so that barrier is rougher.", "The barrier of a further direction rests on a hop that DFT checked only by single points, as no descent from a saddle confirmed it. Without that hop the quicker settings give 1.62 eV, in place of 1.41."]}, "run_times": ["a perfect crystal, relaxed in r²SCAN in VASP, 4 runs (1 to 8 atoms): 74 to 867 s each on 32 vCPUs (AMD EPYC, Intel Xeon).", "a perfect crystal, relaxed in PBEsol in VASP, 3 runs (1 to 8 atoms): 35 to 683 s each on 32 vCPUs (AMD EPYC).", "a perfect crystal, relaxed in RPBE in VASP, 3 runs (1 to 8 atoms): 33 to 605 s each on 32 vCPUs (AMD EPYC, Intel Xeon).", "a perfect crystal, relaxed in r²SCAN+rVV10 in VASP, 3 runs (1 to 8 atoms): 77 to 1,125 s each on 32 vCPUs (AMD EPYC).", "a reference gas, relaxed in r²SCAN in VASP, with its vibrations (1 atoms): 48 s on 16 vCPUs (AMD EPYC).", "a reference gas, relaxed in PBEsol in VASP, with its vibrations (1 atoms): 33 s on 16 vCPUs (AMD EPYC).", "a reference gas, relaxed in RPBE in VASP, with its vibrations (1 atoms): 43 s on 16 vCPUs (AMD EPYC).", "a reference gas, relaxed in r²SCAN+rVV10 in VASP, with its vibrations (1 atoms): 65 s on 16 vCPUs (AMD EPYC).", "single points in r²SCAN and r²SCAN+rVV10 in VASP, with Bader charges by critic2, and r²SCAN's levels on the fine mesh, 8 runs (96 to 97 atoms): 1,524 to 6,570 s each on 32 vCPUs (AMD EPYC, Intel Xeon).", "a PBEsol single point in VASP, on the coarse mesh, 8 runs (96 to 97 atoms): 278 to 635 s each on 16 vCPUs (AMD EPYC, Intel Xeon).", "a RPBE single point in VASP, on the coarse mesh, 8 runs (96 to 97 atoms): 414 to 712 s each on 16 vCPUs (AMD EPYC, Intel Xeon).", "a search for forms and paths with the learned potential PET-MAD-S 1.6, which only proposes structures (97 atoms): 551 s on 8 vCPUs (Intel Xeon).", "a search for forms and paths with the learned potential PET-OMAD-S 1.0, which only proposes structures (97 atoms): 471 s on 8 vCPUs (Intel Xeon).", "the choice of the next runs, with any further paths from the learned potential PET-MAD-S 1.6, 13 runs: 1 to 409 s each on 4 vCPUs (AMD EPYC, Intel Xeon).", "a r²SCAN single point in VASP, to screen a proposed structure, 63 runs (97 atoms): 316 to 885 s each on 16 vCPUs (AMD EPYC, Intel Xeon).", "a r²SCAN relaxation in VASP, with the guest's force constants, 6 runs (97 atoms): 1,406 to 2,178 s each on 32 vCPUs (AMD EPYC, Intel Xeon).", "a r²SCAN search for a saddle in VASP, with the guest's force constants and a descent to its ends, 10 runs (97 atoms): 1,509 to 6,283 s each on 32 vCPUs (AMD EPYC).", "a r²SCAN search for a saddle in VASP, from an elastic band, with the guest's force constants and a descent to its ends (97 atoms): 2,331 s on 32 vCPUs (Intel Xeon).", "PBEsol single points in VASP, with and without spin, 2 runs (97 atoms): 878 to 1,048 s each on 16 vCPUs (AMD EPYC)."]}